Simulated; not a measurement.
{"property": "nucleation of a metal on a surface: a small cluster, flat against heaped", "metal": "Re", "atoms": 4, "substrate": "θ-TaN(0001), with a full layer of NH in the places of the next N", "series": ["Re clusters on θ-TaN(0001), with a full layer of NH in the places of the next N, by the number of atoms", "Clusters of 4 atoms on θ-TaN(0001), with a full layer of NH in the places of the next N, by the metal", "Clusters of 4 Re atoms, by the substrate"], "slab": "The slab was cut from the bulk crystal, with 7 atomic layers, and Ta outermost on both sides before its top was covered. The lowest 3 are held at the bulk's places. Its cell has 108 atoms. θ-TaN has the structure of WC, and isn't the usual hexagonal phase, ε. Barrier films are mostly cubic or amorphous. The full, ordered layer is an idealised ending.", "method": "Plane-wave PAW DFT, with a dipole correction, a 3×3 k-mesh and 0.15 eV of Gaussian smearing, from which the energies are extrapolated to none. PBEsol (cutoff 510 eV) chose the structures. r²SCAN+rVV10 (510 eV) and RPBE (510 eV) relaxed those again wherever they give a value, with no wider search. All are on r²SCAN+rVV10's lattice. In the DFT code each final energy had a search for lower electronic states with collinear spins, which doesn't try every magnetic order. There is no spin–orbit, zero-point or thermal term, and no vibrations were calculated. The free atom is in each method's lowest state, which needn't be the real atom's.", "search": "The learned potentials PET-MAD-S v1.6.0 and PET-OMat-S v1.0.0 (with D3) and a third one relaxed 522 random, grown and altered starts, some of them as deep as the lone adatom, and any that split or came within 4.3 Å of its periodic image was dropped. PBEsol at 450 eV on a 2×2 k-mesh shifted off Γ began to relax 28 of their low structures, and went on with 11, of which 6 had the full settings. A potential also chose some of the relaxations' steps, but every structure here ends on DFT's own forces (at most 0.06 eV/Å, or 0.08 in the other relaxed methods).", "definitions": "A cluster is heaped if an atom sits on top of others, or stands over 1.2 Å above one and clearly further from the slab, so an upright one counts. Any other is called flat, and can be tilted, puckered or even three-dimensional. Either may be a saddle. One under which a bond of the slab has parted counts apart, as reacted. Reactions, alloying and defects weren't searched for. But for their difference, the energies are of the lower of flat and heaped, and a positive binding is a gain.", "known_errors": "This method missed our own marks against measurements. In r²SCAN+rVV10, dimers' binding on metals had a median error of 47% (0.09 eV; always guessing the measured median gives 34%), too strong in 6 of 14, with the right sign in 10 of 11 changes over 0.1 eV. Lone atoms' binding, nearly all on metals, had a median error of 26% (0.53 eV; always guessing the measured median gives 15%), too strong in 21 of 26, with the right sign in 48 of 62 changes over 0.1 eV. Whether the flat cluster of six is the lower gave the observed wetting in 50 of 59 pairs, and wrongly said 'wets' in 9 and 'does not wet' in 0, while guessing that metals alone are wetted gets 50. No nitride, silica or passivated face was among these. A search of twice the effort from another seed, on 25 random pairs of this sort, ended over 0.1 eV lower for 8 of 129 structures and as much higher for 1 (by at most 1.2 eV, or 11% of that one's binding against free atoms). It found 6 forms that the first hadn't, and missed 3. With a denser mesh (and a metal one layer thicker) or a wider sheet, the binding per atom of 12 clusters of four against free atoms moved by at most 0.09 eV (2%). Heaped less flat moved by at most 0.11 eV (10% of its mean size), but for one case whose new search missed the lowest heap, by 2.0 eV.", "doubts": ["Some of these results are doubtful; see the notes after them."], "energies_eV": {"heaped less flat, for the whole cluster (positive if flat is lower)": {"PBEsol": -4.61, "RPBE": -2.66}, "binding per atom, against lone adatoms": {"PBEsol": 1.24, "r²SCAN+rVV10": 1.16, "RPBE": 1.43}, "binding of the last atom, against a lone adatom": {"PBEsol": 0.77, "r²SCAN+rVV10": 0.66, "RPBE": 1.2}, "energy per atom over the bulk metal": {"PBEsol": 3.48, "r²SCAN+rVV10": 3.55, "RPBE": 3.33}, "binding per atom, against free atoms": {"PBEsol": 5.31, "r²SCAN+rVV10": 4.41, "RPBE": 3.71}, "binding against two clusters, of 2 and 2 atoms": {"PBEsol": 2.56, "r²SCAN+rVV10": 2.1, "RPBE": 1.75}}, "agreement_on_the_sign": {"heaped less flat, for the whole cluster (positive if flat is lower)": "all 2 methods agree", "binding per atom, against lone adatoms": "all 3 methods agree"}, "changes_of_form": ["In r²SCAN+rVV10 the flat cluster became heaped."], "reacted_over_the_lowest_intact_in_PBEsol_eV": -4.29, "structures_in_PBEsol": {"surface_cell_ang": [[10.15, 0.0], [-5.07, 8.79]], "flat": {"shape": "planar", "raised_atoms": 0, "distances_between_neighbours_ang": [2.23, 2.24, 2.24, 2.24, 3.15, 3.17], "each_atom's_nearest_in_the_slab_ang": ["H 2.56, H 2.69", "H 2.62, H 2.67, H 2.77", "H 2.48, H 2.80", "H 2.76, H 2.83, H 2.86"], "heights_over_the_clean_slab's_highest_atom_but_H_ang": [3.23, 3.14, 3.24, 3.32], "largest_move_of_a_slab_atom_but_H_ang": 0.04, "bader_charge_e": -0.06, "atoms'_Hirshfeld_moments_muB": [0.0, 0.0, 0.0, 0.0], "moment_of_the_cell_muB": 0.0, "work_function_eV": 3.99, "binding_within_the_cluster_lifted_off_and_frozen_eV": 15.85, "binding_of_that_frozen_cluster_to_the_slab_eV": 0.77, "distance_to_its_periodic_image_ang": 7.0, "atoms_from_its_middle_ang": ["Re -0.01 1.58 0.00", "Re -1.58 -0.01 -0.09", "Re 0.01 -1.58 0.01", "Re 1.58 0.01 0.08"], "nearest_slab_atoms_ang": ["H -0.08 -2.71 -2.20", "H -0.08 2.89 -2.20", "H -0.08 0.08 -2.24", "H -2.50 -1.36 -2.21", "H 2.34 -1.32 -2.21", "H -2.51 1.52 -2.21", "H 2.34 1.48 -2.21"]}, "heaped": {"shape": "three-dimensional", "raised_atoms": 2, "distances_between_neighbours_ang": [2.19, 2.33, 2.42, 2.46, 2.71, 2.78], "each_atom's_nearest_in_the_slab_ang": ["N 2.05, N 2.07, N 2.13", "H 2.65, H 2.65, N 2.91", "N 1.98, N 2.08, N 2.12", "H 2.95, N 3.05"], "heights_over_the_clean_slab's_highest_atom_but_H_ang": [1.2, 2.74, 1.06, 3.3], "largest_move_of_a_slab_atom_but_H_ang": 0.78, "bader_charge_e": 1.24, "atoms'_Hirshfeld_moments_muB": [0.0, 0.2, 0.0, 0.1], "moment_of_the_cell_muB": 0.4, "work_function_eV": 3.18, "binding_within_the_cluster_lifted_off_and_frozen_eV": 14.37, "binding_of_that_frozen_cluster_to_the_slab_eV": 6.86, "distance_to_its_periodic_image_ang": 8.1, "atoms_from_its_middle_ang": ["Re -0.91 0.88 -0.88", "Re -0.34 -1.27 0.66", "Re 1.18 -0.41 -1.02", "Re 0.08 0.80 1.23"], "nearest_slab_atoms_ang": ["N 0.64 -2.07 -1.96", "N 0.88 1.56 -1.62", "N -2.00 -0.50 -1.97", "N 3.11 -0.45 -1.89", "N -1.91 2.45 -1.91", "H -2.26 -1.12 -1.16", "H -2.25 3.00 -1.11", "H 0.44 -2.86 -1.30", "H 1.31 2.27 -1.01", "H 3.81 -0.54 -1.14", "Ta -0.29 -0.58 -3.30", "Ta 2.32 1.04 -3.26", "Ta 2.30 -1.94 -3.27", "Ta -0.21 2.50 -3.26", "Ta -2.79 1.00 -3.26", "H -1.96 -3.38 -1.05"]}, "reacted": {"shape": "planar", "distances_between_neighbours_ang": [2.18, 2.49, 2.74, 2.78], "each_atom's_nearest_in_the_slab_ang": ["N 1.92, N 1.95, N 1.96", "H 1.71, N 1.91", "H 1.67, H 1.70, N 2.12, N 2.17", "N 1.93, N 2.07, N 2.12"], "heights_over_the_clean_slab's_highest_atom_but_H_ang": [1.13, 1.79, 1.68, 0.82], "slab_bonds_parted": {"H–N": 3, "N–Ta": 3}, "largest_move_of_a_slab_atom_but_H_ang": 2.29, "bader_charge_e": 3.21, "atoms'_Hirshfeld_moments_muB": [0.0, 0.0, 0.0, 0.0], "moment_of_the_cell_muB": 0.0, "work_function_eV": 4.26, "distance_to_its_periodic_image_ang": 5.4, "atoms_from_its_middle_ang": ["Re 0.47 -0.74 -0.22", "Re 1.65 1.36 0.44", "Re -0.48 1.82 0.32", "Re -1.64 -2.45 -0.54"], "nearest_slab_atoms_ang": ["H -1.04 1.19 1.76", "H -0.88 3.10 1.37", "H 2.33 1.73 1.96", "N 2.05 1.96 -1.33", "N 2.04 -1.02 -1.30", "N -0.40 -2.07 0.89", "N -0.53 0.52 -1.35", "N -3.07 -1.10 -1.18", "N -3.05 -3.89 -1.21", "N -0.51 3.35 -1.22", "H -0.76 4.11 -0.56", "H -3.31 -4.39 -0.34", "Ta -1.40 -0.94 -2.59", "H -3.43 -0.62 -0.34", "Ta -1.38 -4.00 -2.59", "H -0.59 -2.06 1.91", "Ta 1.16 0.47 -2.63", "H -3.19 2.00 -0.30", "Ta 1.12 -2.47 -2.56", "Ta -1.41 1.97 -2.57", "Ta -3.95 -2.48 -2.55", "N -3.10 1.93 -1.32", "H 4.53 0.46 -0.30", "H -0.55 -5.41 -0.33", "N -0.52 -5.42 -1.35"]}}, "lone_adatom": {"binding_against_the_free_atom_eV": {"PBEsol": 4.07, "r²SCAN+rVV10": 3.25, "RPBE": 2.28}, "in_PBEsol": {"each_atom's_nearest_in_the_slab_ang": ["N 1.94, N 1.94, N 1.94"], "heights_over_the_clean_slab's_highest_atom_but_H_ang": [0.67], "largest_move_of_a_slab_atom_but_H_ang": 0.38, "bader_charge_e": 0.58, "atoms'_Hirshfeld_moments_muB": [0.0], "moment_of_the_cell_muB": 0.0, "work_function_eV": 2.55}}, "free_atom's_unpaired_electrons": {"PBEsol": 5.0, "r²SCAN+rVV10": 5.0, "RPBE": 5.0}, "bulk_metal_cohesive_energy_eV": {"PBEsol": 8.79, "r²SCAN+rVV10": 7.96, "RPBE": 7.05}, "clean_slab_in_PBEsol": {"work_function_eV": 2.85}, "other_runs": "Those of the lone adatom, the clean slab and the other references are in this pair's record of two atoms, and each smaller cluster's in its own.", "notes_on_the_results": {"doubts": ["The flat cluster rests on top of the surface's caps, 2.1 Å higher than the foot of the heaped one, which reaches between them, so heaped less flat isn't a preference of shape. Starts at the lone adatom's depth left no lower intact flat one, though a flat one between them may have been missed.", "With 1, 2, 3 and 4 Re a reacted structure lies lower in PBEsol, so the intact ones that the energies use are only metastable.", "The program questioned the state or energy of the lone adatom in r²SCAN+rVV10 (unconfirmed_state), the heaped cluster of 3 in r²SCAN+rVV10 (unconfirmed_state), the flat cluster in r²SCAN+rVV10 (lower_energy_magnetic_state) and the clean slab in r²SCAN+rVV10 (lower_energy_magnetic_state).", "The clean slab is magnetic in r²SCAN+rVV10, which may be an artefact, and the energies there include whatever of that magnetism the metal quenches."]}, "run_times": ["relaxations with a learned potential, and not DFT, 5 runs (112 atoms): 1 to 28 s each on one shared H100.", "search for a cluster's structures on the learned potential PET-MAD-S v1.6.0 (112 atoms): 952 s on 8 vCPUs (AMD EPYC).", "search for a cluster's structures on the learned potential PET-OMat-S v1.0.0 (112 atoms): 410 s on 8 vCPUs (Intel Xeon).", "PBEsol points of a first look at a cluster, in the DFT code, 8 runs (112 atoms): 14 to 38 s each on one H100.", "PBEsol points of a first look at a cluster (first steps chosen on PET-MAD-S v1.6.0, corrected to them), in the DFT code, 7 runs (112 atoms): 25 to 41 s each on one H100.", "PBEsol points of a first look at a cluster (first steps chosen on PET-OMat-S v1.0.0, corrected to them), in the DFT code, 13 runs (112 atoms): 20 to 40 s each on one H100.", "PBEsol points that relax a cluster (first steps chosen on PET-OMat-S v1.0.0, corrected to them), in the DFT code, 6 runs (112 atoms): 17 to 55 s each on one H100.", "PBEsol points that relax a cluster (first steps chosen on PET-MAD-S v1.6.0, corrected to them), in the DFT code, 3 runs (112 atoms): 24 to 59 s each on one H100.", "PBEsol points that relax a cluster, with the search for lower states (first steps chosen on PET-OMat-S v1.0.0, corrected to them), in the DFT code, 3 runs (112 atoms): 53 to 87 s each on one H100.", "PBEsol points that relax a cluster, with the search for lower states, in the DFT code (112 atoms): 40 s on one H100.", "search for a cluster's structures at the lone adatom's depth, on the learned potential PET-MAD-S v1.6.0, 3 runs (112 atoms): 232 to 334 s each on 16 vCPUs (AMD EPYC, Intel Xeon).", "search for a cluster's structures at the lone adatom's depth, on the learned potential PET-OMat-S v1.0.0, 3 runs (112 atoms): 114 to 173 s each on 16 vCPUs (AMD EPYC).", "PBEsol points that relax a cluster, with the search for lower states (first steps chosen on PET-MAD-S v1.6.0, corrected to them), in the DFT code, 2 runs (112 atoms): 60 to 140 s each on one H100.", "r²SCAN+rVV10 points that relax a cluster, with the search for lower states (first steps chosen on PET-OMat-S v1.0.0, corrected to them), in the DFT code, 2 runs (112 atoms): 147 to 245 s each on one H100.", "RPBE points that relax a cluster, with the search for lower states (first steps chosen on PET-OMat-S v1.0.0, corrected to them), in the DFT code, 2 runs (112 atoms): 108 to 111 s each on one H100.", "PBEsol single points of a cluster lifted off its slab, with the search for lower states, in the DFT code, 2 runs (4 atoms): 10 to 14 s each on one H100."]}